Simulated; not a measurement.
{"subject": "Segregation of Si to the Σ19 (116)[1-10] symmetric tilt boundary of W (bcc)", "series": ["Guests at the Σ19 (116)[1-10] symmetric tilt boundary of W (bcc), in which the guest changes", "Si at the grain boundaries of W (bcc), in which the boundary changes", "Si at the Σ19 (116)[1-10] symmetric tilt boundary of bcc metals, in which the host changes"], "method": "Plane-wave PAW r²SCAN, at a cutoff of 330 eV, with no spin–orbit coupling, zero-point energy or entropy. The periodic cell has 100 sites and one guest for every 0.62 nm² of the boundary, 8.2 Å from its images. Its size is fixed, and its second boundary, whose atoms are held, is 13.2 Å away. The learned potential PET-MAD proposed forms at the boundary from 78 starts. r²SCAN relaxed 7 of those forms, mostly the likeliest to be lowest. The perfect crystal, in a cell of 128 sites, was searched likewise. The starts had the guest both on sites and in holes, and an atom that it replaces goes to the perfect crystal. A guest beside a vacancy wasn't tried, and a large one may lie lower there. Relaxations ran to 0.015 eV/Å, looser than the program's default, on 6 k-points with a Gaussian smearing of 0.25 eV. Each energy is a single point on 33 k-points, at a smearing of 0.15 eV, with a search for lower electronic states, extrapolated to no smearing. In those the program solves a few k-points and interpolates to the rest, which isn't its default, and the search's trials take a coarser mesh. The other cells' meshes are about as dense. The other methods are such single points on r²SCAN's lowest structures, scaled to their own volume of W: PBEsol (330 eV, lengths × 0.9952) and RPBE (330 eV, lengths × 1.0091). Neighbours are an element's atoms up to 1.25 times as far as its nearest. A segregation energy is a form's energy less that of the guest's lowest form in the perfect crystal, so a negative one means that the boundary binds it. Whether the guest would dissolve or precipitate isn't tested.", "known_errors": "In our tests on 14 cases in metals, twice the area moved the lowest segregation energy by 0.04 eV on average (6% of the mean size, and at most 0.20 eV), and the change in the work of separation by 0.05 eV on average (5% of the mean size, and at most 0.39 eV). Harder searches on other potentials found a form over 0.05 eV lower, in the bulk or at the boundary, in none of 40 random cases, and on the faces in 1 of 40.", "lab_check": "This sort missed its lab check, of segregation energies in metals. Differences between guests' enthalpies in one metal were off by 0.43 eV, or 139% of their measured size. The median of three of our higher-energy boundaries stood for a polycrystal. Ours is the lowest site's energy at 0 K, while a measurement is made hot, and averages over many sites.", "clean_boundary": {"method": "r²SCAN", "crystal": "bcc", "sigma": 19, "disorientation_deg": 26.53, "energy_J_m2": 2.741, "excess_volume_A": 0.34, "work_of_separation_J_m2": 5.56, "roomiest_hole_radius_A": 2.26, "roomiest_hole_radius_in_the_bulk_A": 1.77, "repeat_in_coincidence_cells": 1, "found_by": "A search of 2,143 trials on interatomic potentials, ranked by the learned PET-MAD, varied the grains' slide, the boundary's number of atoms and its repeat, at the crystal's composition. r²SCAN relaxed the lowest candidates, and this is the lowest of those that ended soundly, or the simplest that ties with it."}, "in_the_perfect_crystal": [{"form": "in place of W", "r²SCAN": {"site_without_the_guest": {"neighbours": "14 W at a mean 2.92 Å", "Voronoi_volume_A3": 15.9}, "guest_to_neighbours_A": {"W": [2.75, 2.75, 2.75, 2.75, 2.75, 2.75, 2.75, 2.75, 3.14, 3.14, 3.14, 3.14, 3.14, 3.14]}, "guest_Voronoi_volume_A3": 15.9, "largest_move_of_the_host_A": 0.03, "guest_Bader_charge_e": -0.4}}], "at_the_boundary": [{"form": "in place of W, 0.5 Å from the plane (the tightest site)", "such_places_per_nm2": 3.23, "r²SCAN": {"site_without_the_guest": {"neighbours": "11 W at a mean 2.77 Å", "Voronoi_volume_A3": 15.0}, "guest_to_neighbours_A": {"W": [2.54, 2.56, 2.58, 2.61, 2.61, 2.62, 2.62, 2.79, 2.79, 3.12, 3.12]}, "guest_Voronoi_volume_A3": 14.2, "largest_move_of_the_host_A": 0.12, "guest_Bader_charge_e": -0.61, "segregation_energy_eV": -2.26}}, {"form": "in place of W, 0.9 Å from the plane", "such_places_per_nm2": 3.23, "r²SCAN": {"site_without_the_guest": {"neighbours": "11 W at a mean 2.82 Å", "Voronoi_volume_A3": 16.1}, "guest_to_neighbours_A": {"W": [2.52, 2.59, 2.59, 2.63, 2.63, 2.63, 2.64, 2.75, 2.82, 3.13, 3.13]}, "guest_Voronoi_volume_A3": 14.5, "largest_move_of_the_host_A": 0.27, "guest_Bader_charge_e": -0.59, "segregation_energy_eV": -1.91}}, {"form": "interstitial, 0.5 Å from the plane", "such_places_per_nm2": 6.46, "r²SCAN": {"nearest_site_of_the_clean_cell_A": 1.65, "guest_to_neighbours_A": {"W": [2.51, 2.51, 2.54, 2.55, 2.55, 2.58, 2.68, 3.04]}, "guest_Voronoi_volume_A3": 15.5, "largest_move_of_the_host_A": 1.13, "guest_Bader_charge_e": -0.52, "segregation_energy_eV": -1.8}}, {"form": "interstitial, 0.9 Å from the plane", "such_places_per_nm2": 3.23, "r²SCAN": {"nearest_site_of_the_clean_cell_A": 1.96, "guest_to_neighbours_A": {"W": [2.37, 2.41, 2.48, 2.54, 2.56, 2.59, 2.61, 2.92]}, "guest_Voronoi_volume_A3": 14.3, "largest_move_of_the_host_A": 0.41, "guest_Bader_charge_e": -0.51, "segregation_energy_eV": -1.34}}, {"form": "near a site of W, whose atom it has pushed into a hole, 1.9 Å from the plane", "such_places_per_nm2": 3.23, "r²SCAN": {"site_without_the_guest": {"neighbours": "11 W at a mean 3.01 Å", "Voronoi_volume_A3": 20.1}, "guest_off_that_site_A": 0.9, "guest_to_neighbours_A": {"W": [2.35, 2.4, 2.48, 2.59, 2.62, 2.62, 2.62, 2.91]}, "guest_Voronoi_volume_A3": 14.6, "largest_move_of_the_host_but_for_the_pushed_atom_A": 0.25, "guest_Bader_charge_e": -0.48, "segregation_energy_eV": -1.0}}, {"form": "in place of W, 1.9 Å from the plane", "such_places_per_nm2": 3.23, "r²SCAN": {"site_without_the_guest": {"neighbours": "13 W at a mean 2.90 Å", "Voronoi_volume_A3": 16.1}, "guest_to_neighbours_A": {"W": [2.58, 2.65, 2.65, 2.67, 2.68, 2.68, 2.75, 2.81, 2.95, 3.1, 3.11]}, "guest_Voronoi_volume_A3": 15.5, "largest_move_of_the_host_A": 0.14, "guest_Bader_charge_e": -0.46, "segregation_energy_eV": -0.84}}, {"form": "in place of W, 1.0 Å from the plane (the roomiest site)", "such_places_per_nm2": 3.23, "r²SCAN": {"site_without_the_guest": {"neighbours": "11 W at a mean 3.01 Å", "Voronoi_volume_A3": 20.1}, "guest_to_neighbours_A": {"W": [2.61, 2.61, 2.75, 2.76, 2.88, 3.07, 3.08, 3.08, 3.13, 3.22, 3.23]}, "guest_Voronoi_volume_A3": 19.2, "largest_move_of_the_host_A": 0.26, "guest_Bader_charge_e": -0.4, "segregation_energy_eV": -0.3}}], "lowest_form": {"segregation_energy_eV": {"r²SCAN": -2.26, "PBEsol": -2.07, "RPBE": -2.05}, "agreement": "The methods agree on the sign. In r²SCAN, PBEsol and RPBE the boundary binds the guest. They span 0.21 eV, or 9% of the largest."}, "cohesion": {"method": "The cell is parted at the weakest cut that was found for the clean boundary (others may be as weak) by 13 Å of vacuum, with a dipole correction, and relaxed. The change in the work of separation is the guest's energy on the faces less that in its lowest form at the boundary (Rice and Wang's measure), so a positive one strengthens it and a negative one embrittles it. This is ideal brittle parting, with no plasticity, and it matters only as far as the guest gathers there. r²SCAN relaxed 3 of the potential's forms on the faces.", "lab_check": "This sort passed its lab check, of the sign of a guest's effect on cohesion in metals. Most of those measurements are loose, and the size of the change is unchecked.", "with_the_guest_in_its_lowest_form_on_or_just_under_either_face": {"form": "added, 0.4 Å beyond the outermost plane of a face", "r²SCAN": {"guest_to_neighbours_A": {"W": [2.57, 2.58, 2.58, 2.58, 2.81, 3.08, 3.09]}, "largest_move_of_the_host_A": 0.53, "guest_Bader_charge_e": -0.57, "change_in_work_function_eV": -0.2, "segregation_energy_eV": -2.83}, "change_in_work_of_separation_eV_per_guest": {"r²SCAN": -0.58, "PBEsol": -0.59, "RPBE": -0.58}, "at_this_coverage": {"r²SCAN": {"J_m2": -0.15, "percent_of_the_clean_work": -2.7}}, "agreement": "The methods agree on the sign. In r²SCAN, PBEsol and RPBE it lowers the work of separation of the boundary. They span 0.01 eV, or 2% of the largest."}, "with_the_guest_left_where_that_cut_finds_it": {"form": "in place of W, in the outermost plane of a face", "r²SCAN": {"site_without_the_guest": {"neighbours": "7 W at a mean 2.77 Å"}, "guest_to_neighbours_A": {"W": [2.56, 2.57, 2.57, 2.57, 2.83, 3.03, 3.03]}, "largest_move_of_the_host_A": 0.14, "guest_Bader_charge_e": -0.55, "change_in_work_function_eV": -0.22, "segregation_energy_eV": -2.67}, "change_in_work_of_separation_eV_per_guest": {"r²SCAN": -0.42, "PBEsol": -0.42, "RPBE": -0.43}, "at_this_coverage": {"r²SCAN": {"J_m2": -0.11, "percent_of_the_clean_work": -2.0}}, "agreement": "The methods agree on the sign. In r²SCAN, PBEsol and RPBE it lowers the work of this parting, which isn't the easiest. They span 0.01 eV, or 2% of the largest."}}, "structure": {"about": "The lowest form at the boundary, relaxed in r²SCAN, in Å, from the guest outwards. The boundary is normal to z.", "cell": [[4.482, 6.907, 0.0], [-4.482, 6.907, 0.0], [0.0, 0.0, 26.375]], "atoms": "Si 0.00 0.00 0.00; W 0.00 -1.93 -1.65; W 0.00 -2.01 1.59; W 0.00 2.54 -0.40; W -2.21 0.29 1.35; W 2.21 0.29 1.35; W -2.24 0.30 -1.33; W 2.24 0.30 -1.33; W 0.00 0.65 2.71; W 0.00 0.68 -2.71; W 2.23 -2.18 0.00; W -2.23 -2.18 0.00; W 2.24 2.83 2.12; W -2.24 2.83 2.12; W 2.24 2.85 -2.11; W -2.24 2.85 -2.10; W -2.24 -1.59 3.20; W 2.24 -1.59 3.20; W 2.24 -1.54 -3.23; W -2.24 -1.54 -3.23; W 0.00 -4.34 -0.48; W 0.00 3.15 3.70; W 0.00 -1.21 4.74; W 0.00 3.20 -3.72; W 0.00 -1.15 -4.78; W 2.24 1.00 4.27; W -2.24 1.00 4.27; W -2.24 1.04 -4.28; W 2.24 1.04 -4.28; W 0.00 4.86 1.61; W 0.00 4.96 -1.69; W 0.00 -3.70 -3.72; W 0.00 -3.74 3.69; W 0.00 1.33 5.77; W 0.00 1.39 -5.78; W -2.24 -3.34 -5.27; W 2.24 -3.34 -5.27; W -2.24 -3.39 5.26; W 2.24 -3.39 5.26; W 2.24 -0.84 6.30; W -2.24 -0.84 6.30; W 2.24 -0.79 -6.33; W -2.24 -0.79 -6.33; W 0.00 -6.21 -2.79; W 0.00 -6.24 2.77; W 0.00 6.87 0.04; W 0.00 5.70 4.74; W 0.00 -2.97 -6.83; W 0.00 -3.03 6.81; W 0.00 5.75 -4.77; W 0.00 3.88 6.81; W 2.24 1.69 7.33; W -2.24 1.69 7.33; W 0.00 -0.49 7.86; W -2.24 1.76 -7.35; W 2.24 1.76 -7.35; W 0.00 -0.42 -7.87; W 0.00 3.93 -6.83; W 0.00 -5.51 -5.80; W 0.00 -5.57 5.79; W -2.24 -2.67 8.36; W 2.24 -2.67 8.36; W 2.24 -2.60 -8.39; W -2.24 -2.60 -8.39; W 0.00 2.04 8.85; W 0.00 2.10 -8.85; W -2.24 -0.14 9.42; W 2.24 -0.14 9.42; W -2.24 -0.06 -9.45; W 2.24 -0.06 -9.45; W 0.00 -4.80 -8.86; W 0.00 -4.87 8.85; W 0.00 6.41 7.86; W 0.00 -2.21 -9.93; W 0.00 -2.30 9.91; W 0.00 6.48 -7.87; W 2.24 2.39 10.36; W -2.24 2.39 10.36; W 2.24 2.45 -10.38; W -2.24 2.45 -10.38; W 0.00 4.60 9.91; W 0.00 4.70 -9.93; W 0.00 0.21 11.01; W 0.00 0.27 -11.03; W -2.24 -1.91 11.46; W 2.24 -1.91 11.46; W -2.24 -1.77 -11.57; W 2.24 -1.77 -11.57; W 0.00 2.82 -11.78; W 0.00 2.74 11.83; W 0.00 -4.08 -11.78; W 0.00 -4.17 11.83; W 0.00 -6.63 -11.03; W -2.24 0.51 12.66; W 2.24 0.51 12.66; W 0.00 -6.69 11.01; W 0.00 -1.61 -13.16; W -2.24 3.11 -13.15; W 2.24 3.11 -13.15; W 0.00 5.30 -13.16"}, "run_times": ["relaxations with the learned potential PET-MAD, which propose the guest's sites, 3 runs (100 to 128 atoms): 112 to 183 s each on 16 vCPUs (AMD EPYC).", "r²SCAN relaxation, 19 runs (100 to 129 atoms): 111 to 860 s each on 8 vCPUs (AMD EPYC, AMD EPYC 9755, Intel Xeon, Intel Xeon 6975P-C).", "r²SCAN single point, with a search for lower electronic states, in the DFT code (128 atoms): 31 s on one H200.", "r²SCAN single point, with a search for lower electronic states, in the DFT code (128 atoms): 715 s on 16 vCPUs (Intel Xeon).", "PBEsol stresses of the perfect crystal, for its lattice, in the DFT code (1 atoms): 4 s on 16 vCPUs (AMD EPYC).", "PBEsol single point, with a search for lower electronic states, in the DFT code (128 atoms): 212 s on 16 vCPUs (Intel Xeon).", "PBEsol single point, with a search for lower electronic states, in the DFT code (128 atoms): 14 s on one H200.", "RPBE stresses of the perfect crystal, for its lattice, in the DFT code (1 atoms): 5 s on 16 vCPUs (AMD EPYC).", "RPBE single point, with a search for lower electronic states, in the DFT code (128 atoms): 123 s on 16 vCPUs (Intel Xeon).", "RPBE single point, with a search for lower electronic states, in the DFT code (128 atoms): 12 s on one H200.", "r²SCAN single point, with a search for lower electronic states, in the DFT code, 12 runs (100 to 101 atoms): 562 to 2,223 s each on 8 vCPUs (AMD EPYC, AMD EPYC 9755, Intel Xeon, Intel Xeon 6975P-C).", "PBEsol single point, with a search for lower electronic states, in the DFT code, 5 runs (100 to 101 atoms): 403 to 790 s each on 8 vCPUs (AMD EPYC 9755, Intel Xeon 6975P-C).", "RPBE single point, with a search for lower electronic states, in the DFT code, 5 runs (100 to 101 atoms): 304 to 1,017 s each on 8 vCPUs (AMD EPYC, AMD EPYC 9755)."]}